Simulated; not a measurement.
{"formula": "Ba3Y2TcO9", "space_group": "P-3m1", "property": "Bader charges", "method": {"name": "r²SCAN, with Bader's analysis of the density", "program": "our DFT code", "known_error": "In our tests on over 100 crystals, our DFT code's and VASP's mean charges of an element differed by 0.01 e in the median, and by about 0.3 e at most, in perchlorates, where our DFT code's match a calculation with all the electrons."}, "notes": ["Sites are numbered by element in the order of the structure's list, and are given only where an element's atoms differ by 0.05 e or more.", "A Bader charge is not an oxidation state: in a salt it's usually smaller, and in an alloy it also counts how the atoms share the space.", "Our own script averages the atoms' charges, and gives any maximum of the density on a bond between two like atoms of a non-metal or metalloid to those atoms.", "Electrons between the atoms, as in an electride, count as an atom's unless the density has a maximum there.", "The remaining notes are on the crystal's structure and ground state.", "Without a U, r²SCAN can turn an insulating oxide or halide with moments into a metal.", "r²SCAN can give a metal moments that are too large, or that the real one lacks, and can choose the wrong order."], "caution": "The crystal's structure or ground state is in some doubt; see the notes after the results.", "structure": {"cell": {"a": 6.026, "c": 7.335}, "sites": [["Ba", "1a", 0, 0, 0], ["Ba", "2d", "1/3", "2/3", 0.317], ["Y", "2d", "1/3", "2/3", 0.8278], ["Tc", "1b", 0, 0, 0.5], ["O", "3e", 0.5, 0, 0], ["O", "6i", 0.1517, 0.8483, 0.6476]], "relaxed_in": "r²SCAN", "starting_structure": "a guess, made by putting other elements into another crystal's structure, and relaxing or resizing it with learned potentials"}, "values": {"mean_charges_e": {"Ba": 1.59, "Y": 2.17, "Tc": 2.57, "O": -1.3}, "charges_of_unlike_sites_e": {"O1": -1.44, "O2": -1.22}, "mean_basin_volumes_Å3": {"Ba": 23.6, "Y": 11.8, "Tc": 8.8, "O": 14.2}}, "ground_state": {"method": "r²SCAN", "program": "our DFT code", "energy_above_hull_meV_per_atom": 9, "magnetic_order": "ferromagnetic", "kind_of_order_is_decided_in_this_method": false}, "notes_on_the_results": {"notes": ["The remaining notes are on the crystal's structure and ground state.", "The magnetic order is undecided, since the lowest states are too close to rank with confidence.", "The Tc ions lie on a symmetry axis and, by a rough count from the net moment, may have their d level partly filled. Uniform strains that split it led to no clearly lower state, but no run started from a Jahn–Teller distortion that alternates from ion to ion. So r²SCAN could have missed a gap that needs such a distortion, or an order of the orbitals or charges."]}, "run_times": {"this_property": ["Our DFT code, r²SCAN single point with Bader charges (15 atoms, 8×8×8 k-mesh, spin-polarised): 3.4 min on 16 vCPUs (Intel Xeon)."]}}